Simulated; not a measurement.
{"material": "amorphous Si₃N₄ on Si(111), slab 1 of 3", "what": "A dielectric film's permittivity, and the inverse capacitance of its ideal interface, calculated in r²SCAN+rVV10", "check_against_measurements": "Neither the interface capacitance nor the permittivity was checked against measurements on such a channel. On six capacitors the same method's interface capacitance failed its check, doing worse than guessing. So it is only this model interface's, and shouldn't be taken for a real device's.", "starting_cell": "A slab has 20 Å of the channel, at r²SCAN's lattice from VASP, under 13 Å of the insulator, in a cell of 51 Å² with vacuum on both sides. Hydrogen closes the channel's back, and one of its deep planes is held. The film is one small network of tetrahedra, which stands in for the glass but repeats with the cell. Its own bonds all join a cation to an anion, hydrogen closes its top, and the interface is abrupt, with no interlayer. By our own rule, the channel's 4 cut bonds go to the film's anions. 16 networks were annealed by switching bonds under a model of springs. The learned potential PET-MAD relaxed 12 of low energy, of which 11 kept their bonds. r²SCAN in our DFT code (PAW, 500 eV) relaxed the lowest 3 of those to 0.04 eV/Å. The runs that made it aren't among those below.", "relaxation": "r²SCAN+rVV10 in our DFT code relaxed that cell again, to 0.01 eV/Å, on r²SCAN's lattice, at which it leaves the channel in slight tension (about 0.6% in Ge), with no spin and with only its lowest 3 Å held. No atom moved more than 0.11 Å. It wasn't searched for unstable modes.", "warnings": ["The channel is only about 2 to 3 nm thick, so it is a quantum well and not a wafer's inversion layer. The inverse capacitance includes the carriers' depth in it, and so depends on its thickness, on their sign and density, and on whether the interface holds them. In many such cells they spread through the whole well.", "The k-mesh is too coarse to resolve the subbands away from Γ, or any other valleys, and there is no spin–orbit coupling. Neither effect was tested.", "So small a cell of a glass gives only rough values."], "definitions": "The permittivity is along the film's normal. For a film of thickness t, 1/C per area is t/(ε ε₀) plus this one interface's inverse capacitance, and a capacitor's other interface adds its own. t counts from an arbitrary plane between the two sides, at the height 28.36 Å in the structure below, and each Å by which that plane is moved into the film adds 11.29/ε m²/F. A negative value only means that the film acts thinner than t. The added oxide thickness is the same quantity in Å of SiO₂. The channel's quantum capacitance is left out, and is a further term in series, which can be far larger.", "with_relaxed_ions": {"method": "r²SCAN+rVV10, on 4×4 k-points with 0.026 eV of Fermi–Dirac smearing. A charged sheet over the film draws in 3×10¹² holes per cm², and the values come from a straight line through the potential's change in the film. The ions relax in its field, at 0 K, with the film free along its normal and in shear but clamped in its plane. Constant forces cancel those that the first relaxation left.", "program": "Our DFT code (PAW, 500 eV)", "known_error": "The inverse capacitance depends on the model by several m²/F. Two of CaF₂ on Si(111), with 20 and 30 Å of Si, differ by 3.2. Four of SiO₂ on Si(001), with different bonding, were nearly 5 apart in a trial, which missed our bar of 2.9. The permittivity's error is unknown here. In thicker, unstrained crystalline films on metals it was a median of 4% from measurements, but four of five above 30 were 18 to 110% too high.", "warnings": ["Some of these results are doubtful; see the notes after them."], "why_null": "The film is too thin or uneven for one permittivity, which varies by 16% in its middle. The inverse capacitance's own estimated error is 1.8 m²/F.", "errors_from_the_lines_bend_and_any_leak_alone": {"permittivity": 1.0, "inverse_capacitance_m2_per_F": 2.0}, "static_permittivity": null, "inverse_interface_capacitance_m2_per_F": null, "added_oxide_thickness_A": null, "notes_on_the_results": {"warnings": ["The gate stack's results may be inaccurate because the permittivity varies by 15.6% near the middle of the film. Use a thicker film of one material."]}}, "with_frozen_ions": {"method": "r²SCAN+rVV10, on 4×4 k-points with 0.026 eV of Fermi–Dirac smearing. A charged sheet over the film draws in 3×10¹² holes per cm², and the values come from a straight line through the potential's change in the film. The ions are frozen.", "program": "Our DFT code (PAW, 500 eV)", "known_error": "The inverse capacitance depends on the model by several m²/F. Two of CaF₂ on Si(111), with 20 and 30 Å of Si, differ by 3.2. Four of SiO₂ on Si(001), with different bonding, were nearly 5 apart in a trial, which missed our bar of 2.9. The permittivity's error is unknown here. In thicker, unstrained crystalline films on metals it was 5% too high on average.", "warnings": ["Some of these results are doubtful; see the notes after them."], "why_null": "The film is too thin or uneven for one permittivity, which varies by 9% in its middle. The inverse capacitance's own estimated error is 1.9 m²/F.", "errors_from_the_lines_bend_and_any_leak_alone": {"permittivity": 0.3, "inverse_capacitance_m2_per_F": 2.0}, "electronic_permittivity": null, "inverse_interface_capacitance_m2_per_F": null, "added_oxide_thickness_A": null, "notes_on_the_results": {"warnings": ["The gate stack's results may be inaccurate because the permittivity varies by 8.6% near the middle of the film. Use a thicker film of one material."]}}, "structure": {"about": "As relaxed above.", "cell_in_the_plane_A": [[7.693, 0.0], [3.847, 6.662]], "symbols": "Si Si Si Si Si Si Si Si Si Si Si Si Si Si Si Si Si Si Si Si Si Si Si Si Si Si Si Si Si Si Si Si Si Si Si Si Si Si Si Si Si Si Si Si Si Si Si Si Si Si Si Si Si Si Si Si H H H H Si Si Si Si Si Si Si Si Si Si Si Si Si Si Si Si Si Si Si Si Si Si Si Si Si Si Si N N N N N N N N N N N N N N N N N N N N N N N N N N N N N N N N N N N N N H H H H H H H", "positions_A": "2.05 3.44 27.61; 5.83 3.23 27.41; 3.58 0.07 27.63; 3.88 6.50 27.62; 5.74 5.46 26.60; 9.47 5.65 26.89; 7.84 2.14 26.96; 3.84 2.21 26.67; 5.75 5.52 24.30; 9.57 5.59 24.51; 7.74 2.18 24.54; 3.81 2.20 24.35; 1.90 1.09 23.59; 3.77 4.44 23.64; 5.79 1.12 23.68; 7.71 4.40 23.67; 1.90 1.10 21.25; 3.80 4.44 21.28; 5.78 1.11 21.31; 7.70 4.41 21.31; 9.60 3.31 20.47; 5.75 3.33 20.53; 7.70 6.64 20.54; 11.52 6.65 20.48; 1.91 3.32 18.13; 5.75 3.32 18.17; 7.69 6.65 18.18; 11.52 6.65 18.14; 5.76 5.54 17.38; 9.60 5.54 17.36; 7.67 2.21 17.37; 3.84 2.20 17.38; 5.76 5.54 15.02; 9.60 5.54 15.01; 7.67 2.21 15.01; 3.84 2.21 15.02; 1.91 1.10 14.24; 3.83 4.43 14.24; 5.75 1.10 14.23; 7.68 4.43 14.23; 1.91 1.10 11.88; 3.83 4.43 11.88; 5.76 1.10 11.87; 7.68 4.43 11.88; 1.91 3.32 11.10; 5.75 3.32 11.09; 3.83 -0.01 11.09; -0.01 -0.01 11.10; 1.91 3.32 8.74; 5.76 3.32 8.74; 3.83 -0.01 8.74; -0.01 -0.01 8.74; 5.75 5.54 7.98; 9.60 5.54 7.98; 7.68 2.21 7.98; 3.83 2.21 7.98; 5.75 5.54 6.49; 9.60 5.54 6.49; 7.68 2.21 6.49; 3.83 2.21 6.49; 1.95 1.68 32.97; 8.85 2.15 40.05; 7.06 3.03 33.71; 8.89 5.27 32.88; 9.21 3.38 30.70; 4.08 2.35 41.35; 7.31 4.95 36.96; 4.11 4.30 29.63; 3.78 3.66 32.57; 8.31 5.96 41.71; 6.65 0.67 40.60; 2.48 1.64 38.12; 10.04 5.99 35.56; 5.13 1.07 32.80; 6.15 3.24 30.76; 7.51 5.85 30.62; 5.98 3.23 39.19; 5.31 0.34 38.13; 6.45 6.21 39.47; 1.43 0.28 35.63; 1.55 0.30 30.25; 2.76 4.48 39.75; 6.78 2.12 36.40; 4.78 4.12 35.27; 5.40 5.99 42.31; 5.90 5.56 33.09; 9.42 3.07 35.67; 2.34 2.11 41.36; 0.10 0.13 41.79; 2.04 3.15 38.89; 6.35 2.23 32.29; 5.86 2.73 35.04; 7.95 3.42 36.52; 4.45 3.58 40.10; 1.81 0.30 33.95; 5.83 2.03 37.84; 4.61 4.61 33.65; 7.40 0.51 36.02; 3.10 0.15 29.31; 3.66 2.01 33.03; 8.74 6.03 36.75; 3.75 0.63 38.75; 8.71 2.63 34.12; 6.03 6.00 31.47; 2.51 3.68 29.32; 4.61 3.86 31.16; 2.28 1.60 36.41; 1.38 1.75 31.20; 8.72 6.47 31.63; 7.67 4.10 30.50; 5.78 5.34 36.09; 6.66 5.85 41.13; 6.65 4.72 38.59; 3.00 4.29 35.69; 1.35 0.69 39.11; 5.07 0.87 41.30; 5.49 3.32 29.09; 9.88 4.09 32.15; 7.13 2.33 40.22; 9.48 6.44 33.98; 9.45 4.75 41.18; 7.34 4.68 33.39; 4.18 6.07 29.34; 10.26 6.19 39.23; 9.54 4.04 41.90; 7.34 0.40 42.67; 2.02 1.86 42.29; 8.21 5.74 43.18; 4.31 2.87 42.71; 5.10 4.69 42.92; 2.05 0.19 43.43"}, "run_times": ["r²SCAN+rVV10 relaxation of the stack in our DFT code (131 atoms): 283 s on 16 vCPUs (AMD EPYC).", "r²SCAN+rVV10 gating of the stack with frozen ions in our DFT code (131 atoms): 362 s on 16 vCPUs (AMD EPYC).", "r²SCAN+rVV10 gating of the stack with relaxed ions in our DFT code (131 atoms): 812 s on 32 vCPUs (AMD EPYC)."]}